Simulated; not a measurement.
{"property": "local vibrational modes of a defect", "host": "wurtzite GaN", "formula": "GaN", "defect": "S on a site of N paired with an interstitial F", "symbol": "S_N–F_i", "charge": "0", "space_group_of_the_host": "P6_3mc", "series": ["Local modes of an interstitial F paired with another defect, in wurtzite GaN", "Local modes of S_N–F_i in wurtzite GaN, by charge", "Local modes of S_N–F_i(0) across hosts"], "method": "Every value is calculated by DFT, and not measured, in the plane-wave PAW program VASP 6.6.1, and is in the meta-GGA r²SCAN unless it's under another method's name. The cell has 72 sites, on the lattice of r²SCAN in our DFT code, with one mean-value k-point, a cutoff of 500 eV and the PAW files F_GW_new, Ga_d_GW, N_GW_new and S_GW. Each run began with a rough one in PBEsol. The form and spin that it starts from were the lowest at this charge in HSE06, in a search of many sites, shapes and spins in our DFT code, on an earlier build, in which this charge is stable for some Fermi levels. That leaves out states whose carrier spreads into the host's bands. Such a search misses a lower form in about 4% of cases. r²SCAN relaxed that start, and moved the light atom (F#1) by ±0.02 Å along three axes. The other force constants began as the perfect supercell's in r²SCAN, with guessed springs for new bonds. Those that a local mode needs were then calculated, by further moves along it, until at least 95% of it lay along calculated moves. That analysis is by our own code. To compare methods, the screened hybrid HSE06 and the GGAs PBEsol and RPBE were each set to relax the defect in that cell, and to move it there along the highest of those modes, up to three (only the highest of a degenerate set), allowing for a small change in their shape. All keep that one lattice. Each method's own would change its values. There is no dispersion term, spin–orbit coupling, temperature or zero-point expansion of the lattice.", "lab_check": "For modes of heavier atoms, r²SCAN passed a check against 45 measured lines in semiconductors, with none in an oxide. It found no mode for one. Its harmonic values of the rest were 2.0% off on average and 9% at worst, and its changes between defects in one host were 8% off, with the right sign in 269 of the 270 that were over 3%. HSE06 was about 2% off, and PBEsol and RPBE 3 to 4% too low. Over both H and heavier atoms, 45 isotope shifts were 4.6% off. Most of the measured lines were read in abstracts, reviews and tables, and no mode in a gap of the host's bands was among them.", "known_error": "In 95 defects in oxides, nitrides and other crystals with wide gaps, a cell of about twice this size changed local modes by 0.5% on average and 2.6% at most, but for one that relaxed otherwise. A 2×2×2 k-mesh changed those of about 120 defects by 0.2% on average and 3% at most. Harder PAW files at 950 eV changed 115 defects' modes by 0.5% on average and 7% at most. Moving every atom changed three defects' by at most 0.2%. A mode near a band's edge can count as local in one cell and not in another, and one can be missed if it's weakly localised, above all in a gap, or if it lies mostly on a displaced neighbour. Under 1,000 cm⁻¹ HSE06's values, which come from its forces, are now and then rough. ", "definitions": "A local mode here lies outside the perfect crystal's phonon bands (over 1% above their top, or in a gap and 2.5% clear of them), and has at least 30% of its kinetic energy on the light atoms and their neighbours. The defect's other atoms may have modes of their own, which are given apart, and only where they were calculated and lie over 2% above the bands. The point group is that of the atoms within about 3 Å of the defect, to 0.05 Å. Modes that it makes degenerate are given as one, at their mean, since the cell's shape and its k-points can split them, and can lower the point group too. Wavenumbers are harmonic unless they're called anharmonic, and are for each element's commonest isotope. Whether a mode shows in infrared absorption or Raman scattering isn't calculated. A light atom's force constants and own wavenumbers are with every other atom held, along its three principal axes, and aren't lines of a spectrum. Its quartiles are those of the wavenumbers among which its kinetic energy along that axis is shared once all atoms move. Inside the host's bands these are rough, since they rest mostly on the perfect crystal's force constants, and are no sharp lines. A small v is a vacancy.", "structure_in_r²SCAN": {"shape": "One S lies on a 4-fold site of N, with 4 Ga at 2.17 to 2.32 Å and 1 F at 2.35 Å. One F lies between the sites, with 3 Ga at 1.98 to 2.06 Å, 5 N at 2.34 to 2.45 Å and 1 S at 2.35 Å. Those two atoms are 2.35 Å apart.", "point_group": "Cs", "atoms_Å": {"F#1": "0.000 0.000 0.000", "Ga#2": "-0.023 -1.826 -0.770", "Ga#3": "-1.594 0.887 -0.779", "Ga#4": "1.535 0.878 -1.062", "N#5": "-1.746 0.949 1.238", "S#6": "1.727 0.976 1.250", "N#7": "-0.043 -1.992 1.241", "N#8": "-1.678 -0.974 -1.470", "N#9": "-0.047 1.907 -1.529", "N#10": "1.630 -1.004 -1.526", "Ga#11": "3.499 2.000 1.985", "Ga#12": "-0.238 1.922 1.898", "Ga#13": "1.564 -1.195 1.901"}, "largest_force_left_eV/Å": 0.008}, "electrons_in_r²SCAN": {"net_spin_μB": 0, "least_gap_within_one_spin_at_the_k_point_eV": 3.62, "energies_of_other_net_spins_above_it_unrelaxed_eV": {"2 μB": 3.57}}, "top_of_the_host's_phonon_bands_in_r²SCAN": "742 cm⁻¹, from the force constants of a perfect cell of 156 sites. Those lack the long-range field of the longest longitudinal optical waves, which may lie higher, or in a gap. Without that field a gap among the optical bands can also close, and a mode in it then isn't listed.", "local_modes": [{"r²SCAN_wavenumber_cm⁻¹": 790, "degeneracy": 1, "lies": "6% above the host's phonon bands", "motion": "It's mostly a motion of other atoms, with under a tenth of its kinetic energy on F#1.", "shares_of_its_kinetic_energy": {"N#5": 0.48, "N#7": 0.37, "F#1": 0.04}, "moves_for_a_longest_of_1": {"F#1": "0.18 0.08 -0.17", "N#5": "-0.82 0.47 0.34", "N#7": "0.02 -0.83 0.31", "N#8": "-0.08 -0.05 -0.15", "N#10": "0.03 0.00 -0.04"}, "changes_of_bonds_with_those_moves": {"F#1–Ga#4": -0.27, "F#1–N#5": 1.17, "F#1–N#7": 1.02, "F#1–N#8": 0.22, "F#1–N#9": -0.13, "F#1–N#10": -0.14}, "by_method_cm⁻¹": {"r²SCAN": 790, "HSE06": 790, "PBEsol": 764, "RPBE": 778}, "methods'_range_as_%_of_their_mean": 3.4}, {"r²SCAN_wavenumber_cm⁻¹": 780, "degeneracy": 1, "lies": "5% above the host's phonon bands, but so near them that the longest longitudinal optical waves, which the cell lacks, may reach it", "motion": "It's mostly a motion of other atoms, with under a tenth of its kinetic energy on F#1.", "shares_of_its_kinetic_energy": {"N#7": 0.43, "N#5": 0.33, "F#1": 0.07}, "moves_for_a_longest_of_1": {"F#1": "-0.16 0.30 -0.01", "N#5": "0.74 -0.36 -0.31", "N#7": "-0.05 -0.93 0.36", "N#9": "0.01 -0.09 0.13", "N#10": "0.06 -0.05 -0.09"}, "changes_of_bonds_with_those_moves": {"F#1–Ga#2": 0.28, "F#1–Ga#3": -0.27, "F#1–N#5": -1.1, "F#1–N#7": 1.24, "F#1–N#9": -0.39, "F#1–N#10": 0.34}, "by_method_cm⁻¹": {"r²SCAN": 780, "HSE06": 780, "PBEsol": 755, "RPBE": 769}, "methods'_range_as_%_of_their_mean": 3.3}, {"r²SCAN_wavenumber_cm⁻¹": 524, "degeneracy": 1, "lies": "in the gap between the host's phonon bands, from 342 to 538 cm⁻¹", "motion": "It's mostly a motion of other atoms, with under a tenth of its kinetic energy on F#1.", "shares_of_its_kinetic_energy": {"N#5": 0.32, "N#7": 0.26, "S#6": 0.06}, "moves_for_a_longest_of_1": {"F#1": "-0.06 -0.06 -0.17", "Ga#2": "0.02 -0.02 -0.07", "Ga#3": "-0.01 0.03 -0.08", "N#5": "0.13 -0.46 0.88", "S#6": "0.23 0.13 0.10", "N#7": "-0.27 0.30 0.79", "N#9": "-0.08 0.01 0.09", "N#10": "-0.04 -0.08 0.08", "Ga#11": "-0.05 -0.03 -0.04", "Ga#12": "-0.04 0.01 -0.05", "Ga#13": "-0.01 -0.04 -0.05"}, "changes_of_bonds_with_those_moves": {"F#1–N#5": 0.25, "F#1–S#6": 0.44, "F#1–N#7": 0.21, "F#1–N#8": -0.15, "F#1–N#9": -0.11, "F#1–N#10": -0.13}, "by_method_cm⁻¹": {"r²SCAN": 524, "HSE06": 519, "PBEsol": 506, "RPBE": 511}, "methods'_range_as_%_of_their_mean": 3.3}, {"r²SCAN_wavenumber_cm⁻¹": 403, "degeneracy": 1, "lies": "in the gap between the host's phonon bands, from 342 to 538 cm⁻¹", "shares_of_its_kinetic_energy": {"F#1": 0.68, "N#5": 0.04, "N#7": 0.04, "S#6": 0.03, "N#10": 0.03, "N#9": 0.03}, "moves_for_a_longest_of_1": {"F#1": "0.50 -0.87 0.03", "Ga#2": "-0.01 0.06 0.02", "Ga#3": "-0.05 0.04 -0.02", "N#5": "0.11 0.00 -0.27", "S#6": "0.09 -0.15 0.00", "N#7": "-0.05 -0.09 0.26", "N#8": "-0.08 0.14 0.00", "N#9": "-0.10 -0.16 0.15", "N#10": "0.20 0.02 -0.15", "Ga#12": "-0.04 0.01 0.04", "Ga#13": "0.00 0.03 -0.04"}, "changes_of_bonds_with_those_moves": {"F#1–Ga#2": -0.85, "F#1–Ga#3": 0.86, "F#1–N#5": 0.48, "F#1–N#7": -0.52, "F#1–N#9": 0.49, "F#1–N#10": -0.45}, "direction_of_F#1's_move": "88° from the c axis"}, {"r²SCAN_wavenumber_cm⁻¹": 390, "degeneracy": 1, "lies": "in the gap between the host's phonon bands, from 342 to 538 cm⁻¹", "shares_of_its_kinetic_energy": {"F#1": 0.42, "S#6": 0.27, "Ga#11": 0.08, "Ga#2": 0.04, "Ga#3": 0.04, "Ga#13": 0.03, "N#8": 0.02}, "moves_for_a_longest_of_1": {"F#1": "0.76 0.43 0.48", "Ga#2": "-0.04 -0.15 -0.07", "Ga#3": "-0.14 0.04 -0.07", "Ga#4": "0.04 0.02 0.05", "N#5": "-0.01 -0.03 -0.09", "S#6": "0.44 0.37 -0.23", "N#7": "-0.04 0.01 -0.09", "N#8": "0.19 0.10 0.18", "N#9": "-0.10 0.00 -0.04", "N#10": "-0.03 -0.08 -0.03", "Ga#11": "-0.18 -0.11 -0.07", "Ga#12": "-0.07 0.04 0.07", "Ga#13": "0.00 -0.13 0.08"}, "changes_of_bonds_with_those_moves": {"F#1–Ga#2": 0.75, "F#1–Ga#3": 0.77, "F#1–Ga#4": -0.48, "F#1–S#6": -0.64, "F#1–N#8": 0.71}, "direction_of_F#1's_move": "61° from the c axis", "isotopes_in_r²SCAN": [{"change": "³⁴S in place of ³²S at S#6", "wavenumber_cm⁻¹": 387, "shift_cm⁻¹": -2.9}]}, {"r²SCAN_wavenumber_cm⁻¹": 378, "degeneracy": 1, "lies": "in the gap between the host's phonon bands, from 342 to 538 cm⁻¹", "shares_of_its_kinetic_energy": {"F#1": 0.32, "S#6": 0.24, "Ga#4": 0.12, "Ga#2": 0.06, "Ga#3": 0.06}, "moves_for_a_longest_of_1": {"F#1": "-0.31 -0.10 0.95", "Ga#2": "0.04 -0.19 -0.12", "Ga#3": "-0.14 0.13 -0.12", "Ga#4": "0.14 0.09 -0.27", "N#5": "-0.10 0.09 0.10", "S#6": "-0.12 -0.19 0.63", "N#7": "0.03 -0.11 0.08", "N#8": "0.06 0.02 0.02", "N#9": "0.03 -0.15 0.10", "N#10": "-0.15 0.09 0.12", "Ga#12": "0.08 0.00 -0.02", "Ga#13": "0.03 0.12 -0.03"}, "changes_of_bonds_with_those_moves": {"F#1–Ga#2": 0.49, "F#1–Ga#3": 0.39, "F#1–Ga#4": 1.04, "F#1–N#5": -0.52, "F#1–N#7": -0.46, "F#1–N#8": 0.26, "F#1–N#9": 0.49, "F#1–N#10": 0.54}, "direction_of_F#1's_move": "19° from the c axis", "isotopes_in_r²SCAN": [{"change": "³⁴S in place of ³²S at S#6", "wavenumber_cm⁻¹": 375, "shift_cm⁻¹": -2.6}]}, {"r²SCAN_wavenumber_cm⁻¹": 373, "degeneracy": 1, "lies": "in the gap between the host's phonon bands, from 342 to 538 cm⁻¹", "motion": "It's mostly a motion of other atoms, with under a tenth of its kinetic energy on F#1.", "shares_of_its_kinetic_energy": {"S#6": 0.68, "Ga#12": 0.12, "Ga#13": 0.1, "F#1": 0.04}, "moves_for_a_longest_of_1": {"F#1": "-0.02 0.30 -0.06", "S#6": "0.55 -0.83 -0.05", "N#7": "0.02 0.03 -0.06", "N#9": "0.02 0.07 -0.03", "N#10": "-0.05 -0.02 0.00", "Ga#11": "-0.05 0.04 -0.01", "Ga#12": "-0.23 0.14 0.08", "Ga#13": "0.00 0.25 -0.06"}, "changes_of_bonds_with_those_moves": {"F#1–Ga#2": 0.29, "F#1–Ga#3": -0.2, "F#1–Ga#4": -0.17, "F#1–N#7": 0.23, "F#1–N#9": -0.21}, "isotopes_in_r²SCAN": [{"change": "³⁴S in place of ³²S at S#6", "wavenumber_cm⁻¹": 366, "shift_cm⁻¹": -7.6}]}], "light_atoms_in_r²SCAN": [{"atom": "F#1", "neighbours_Å": {"Ga#2": 1.982, "Ga#3": 1.984, "Ga#4": 2.063, "N#5": 2.341, "S#6": 2.345, "N#7": 2.347, "N#8": 2.434, "N#9": 2.444, "N#10": 2.448}, "principal_axes": [{"axis": "-0.55 0.83 -0.02", "force_constant_eV/Å²": 15.1, "own_wavenumber_cm⁻¹": 465, "quartiles_cm⁻¹": [400, 400, 400]}, {"axis": "0.78 0.52 0.35", "force_constant_eV/Å²": 14.5, "own_wavenumber_cm⁻¹": 455, "quartiles_cm⁻¹": [350, 390, 530]}, {"axis": "0.30 0.18 -0.94", "force_constant_eV/Å²": 11.0, "own_wavenumber_cm⁻¹": 397, "quartiles_cm⁻¹": [330, 340, 380]}]}], "bonds_by_method_Å": {"mean from F#1 to Ga#2 and Ga#3": {"r²SCAN": 1.983, "HSE06": 1.986, "PBEsol": 1.998, "RPBE": 2.016}}, "host_crystal": {"primitive_cell_Å": ["3.1839 0.0000 0.0000", "-1.5920 2.7574 0.0000", "0.0000 0.0000 5.1846"], "supercell_matrices": {"72 sites": [[-2, 1, 1], [2, -1, 1], [3, 3, 1]]}}, "run_times": ["r²SCAN relaxation, force constants and local modes, in VASP, in the small cell (73 atoms): 9,168 s on 16 vCPUs (AMD EPYC).", "HSE06 relaxation and displacements, in VASP, in the small cell (73 atoms): 2,207 s on 32 vCPUs (AMD EPYC).", "PBEsol relaxation and displacements, in VASP, in the small cell (73 atoms): 427 s on 16 vCPUs (Intel Xeon).", "RPBE relaxation and displacements, in VASP, in the small cell (73 atoms): 1,047 s on 16 vCPUs (Intel Xeon).", "r²SCAN single point at another spin, in VASP, in the small cell (73 atoms): 196 s on 16 vCPUs (AMD EPYC)."]}